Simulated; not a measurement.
{"formula": "Li15Ta16O48", "space_group": "R3", "property": "magnetic ground state among collinear orders", "method": {"name": "r²SCAN", "program": "dft", "known_error": "On oxides and halides that come out as metals without a U in our tests, it told rightly whether a magnet has a net moment or is an antiferromagnet in 25 of 44, and gave moments to 32 of 38 that have no magnetic order. Its competing phases and elements may have used one too. Put on one zero, their energies agreed within 0.13 meV per atom in nine of ten, but about one magnetic run in fifty ended in another state."}, "notes": ["The moments are spins alone, and a site's is that within a sphere whose radius is about 0.4 of its atom's shortest bond.", "A label such as O8 counts that element's sites, in the structure's order.", "The values with spin–orbit coupling rest on a further run, with no atom moved and the spins started along c. All the others leave it out.", "Without a U, r²SCAN can turn an insulating oxide or halide with moments into a metal.", "r²SCAN can give a metal moments that are too large, or that the real one lacks, and can choose the wrong order."], "caution": "Some of these results are doubtful; see the notes after them.", "structure": {"cell": {"a": 10.284, "c": 27.625}, "sites": [["Li", "3a", 0, 0, 0], ["Li", "3a", 0, 0, 0.2496], ["Li", "3a", 0, 0, 0.4978], ["Li", "9b", 0.0031, 0.5007, 0.9971], ["Li", "9b", 0.0007, 0.4999, 0.248], ["Li", "9b", 0.0016, 0.5006, 0.7471], ["Li", "9b", 0.1645, 0.3308, 0.8311], ["Ta", "3a", 0, 0, 0.1403], ["Ta", "3a", 0, 0, 0.3894], ["Ta", "3a", 0, 0, 0.6401], ["Ta", "3a", 0, 0, 0.889], ["Ta", "9b", 0.0018, 0.5007, 0.6396], ["Ta", "9b", 0.0063, 0.5045, 0.3888], ["Ta", "9b", 0.1658, 0.3322, 0.4729], ["Ta", "9b", 0.1672, 0.833, 0.223], ["O", "9b", 0.0029, 0.3137, 0.0209], ["O", "9b", 0.0039, 0.6902, 0.2712], ["O", "9b", 0.0027, 0.6902, 0.7708], ["O", "9b", 0.0055, 0.191, 0.2717], ["O", "9b", 0.0053, 0.8151, 0.5215], ["O", "9b", 0.0051, 0.3143, 0.5221], ["O", "9b", 0.0058, 0.8147, 0.0218], ["O", "9b", 0.01, 0.2048, 0.7727], ["O", "9b", 0.0161, 0.852, 0.6857], ["O", "9b", 0.0175, 0.1602, 0.4384], ["O", "9b", 0.0183, 0.1612, 0.9378], ["O", "9b", 0.0184, 0.8562, 0.1879], ["O", "9b", 0.1694, 0.0246, 0.1038], ["O", "9b", 0.1713, 0.0242, 0.6043], ["O", "9b", 0.1719, 0.1471, 0.3547], ["O", "9b", 0.172, 0.1477, 0.8545]], "relaxed_in": "r²SCAN", "starting_structure": "a guess, made by putting other elements into another crystal's structure, and relaxing or resizing it with learned potentials"}, "values": {"magnetic_order": "ferromagnetic", "kind_of_order_is_decided_in_this_method": true, "net_moment_μB_per_formula_unit": 1.0, "magnetisation_T": 0.014, "site_moments_μB": {"O8": 0.08, "O13": 0.11}, "spin_polarisation_at_fermi_level_percent": -82, "whole_band_gap_of_the_insulating_spin_eV": 4.33, "with_spin_orbit": {"net_spin_moment_μB_per_formula_unit": 0.99}, "without_it_on_the_same_k_points": {"net_spin_moment_μB_per_formula_unit": 1.0}, "list_of_orders": [{"order": "parallel spins", "energy_meV_per_magnetic_atom": 0}, {"order": "no moments", "energy_meV_per_magnetic_atom": 7.2}]}, "ground_state": {"method": "r²SCAN", "program": "dft", "energy_above_hull_meV_per_atom": 22}, "notes_on_the_results": {"notes": ["By their coarse meshes of k-points, the list's energies can be several meV off.", "The polarisation is averaged over about 0.1 eV, and is negative since it favours the minority spin.", "This is the lowest state found from 13 collinear starts. The list's distances and energies, per magnetic atom, are from rougher runs with fewer k-points, on the structure relaxed from parallel spins. With the two compared states relaxed and with the full k-points, the best other state lies 5.2 meV per magnetic atom higher. The atoms that count as magnetic here are 1/8 of the O.", "The ground state's Fermi level lies less than 0.1 eV below a gap of about 4.2 eV, with 1 hole between them for every 79 atoms. A functional without exact exchange, or a high symmetry, can spread out a carrier that the real crystal traps. It is a half-metal, with its gap in the majority spin. The polarisation's average reaches an edge of that gap, so the polarisation isn't a half-metal's 100% in the other spin, and the crystal may only be near one."]}}